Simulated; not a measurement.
{"formula": "V5Mn4P4", "space_group": "I4/m", "property": "orbital make-up of the electronic states", "method": {"name": "r²SCAN, with Löwdin's projections of the states", "program": "our DFT code", "known_error": "In our tests on 61 crystals, our DFT code and VASP agreed within 0.05 eV on a centre and 1 point on a share nine times in ten, but another choice of orbitals often changes a share by 10 to 60% of itself, and typically moves a centre by 0.1 eV, or by 0.3 for an early metal's d and 0.7 for a metal's p."}, "notes": ["Our DFT code projects the states on free atoms' orbitals, made orthogonal by Löwdin's method, and our own script averages over energy, so counts and shares are approximate.", "A shell's centre is the mean energy of the middle 80% of its filled states, over all its element's atoms, and its marks are the means around their 10% and 90% points. Its count includes its share of the bonds, so a formally empty shell has one too.", "Energies are from the Fermi level, and states are counted down to −12 eV, or −17 for V 3d and P 3p. A shell may have gaps between its marks, so its centre is a mean and needn't be a level. Weight in a distant band can pull a mark far out, and the centre too.", "Densities of states are of both spins, and are converged to about 5%, except beside narrow peaks and in dips. Those at the Fermi level are averaged over about 0.1 eV, so beside a steep edge they take in its tail.", "The rest of the states lies in shells that aren't named, such as most elements' outer s, or in no orbital, as between the atoms. Most metals' empty p shells aren't projected on, so their neighbours' counts and shares take in part of that weight.", "The remaining notes are on the crystal's structure and ground state.", "r²SCAN can give a metal moments that are too large, or that the real one lacks, and can choose the wrong order."], "caution": "The crystal's structure or ground state is in some doubt; see the notes after the results.", "structure": {"cell": {"a": 9.659, "c": 3.389}, "sites": [["V", "2a", 0, 0, 0], ["V", "8h", 0.3056, 0.3798, 0], ["Mn", "8h", 0.1039, 0.5869, 0], ["P", "8h", 0.0645, 0.2416, 0]], "relaxed_in": "r²SCAN", "starting_structure": "a guess, made by putting other elements into a known structure and scaling its cell"}, "values": {"filled_shells": {"V 3d": {"electrons_per_atom": 4.1, "centre_eV": -2.29, "lower_mark_eV": -5.8, "upper_mark_eV": -0.5}, "Mn 3d": {"electrons_per_atom": 5.9, "centre_eV": -2.6, "lower_mark_eV": -5.2, "upper_mark_eV": -0.8}, "P 3p": {"electrons_per_atom": 3.8, "centre_eV": -5.43, "lower_mark_eV": -7.2, "upper_mark_eV": -3.0}}, "states_at_the_fermi_level_per_eV_per_atom": 0.68, "mean_states_per_eV_per_atom_in_ranges_from_the_fermi_level": {"−1.5 to 0 eV": 0.68, "−0.3 to 0 eV": 0.66, "0 to 0.3 eV": 0.79, "0 to 1.5 eV": 1.1}, "shares_at_the_fermi_level_percent": {"V 3d": 58, "Mn 3d": 33, "P 3p": 3, "the rest": 5}, "states_at_the_fermi_level_per_eV_per_atom_of_its_element": {"V 3d": 1.03, "Mn 3d": 0.74, "P 3p": 0.065}}, "ground_state": {"method": "r²SCAN", "program": "our DFT code", "energy_above_hull_meV_per_atom": 52, "magnetic_order": "antiferromagnetic"}, "notes_on_the_results": {"notes": ["Within 1.5 eV of the Fermi level the density of states, per eV and atom and averaged over about 0.1 eV, is highest (1.53) at +1.15 eV. Within 1.5 eV of the Fermi level it is lowest (0.53) at −0.50 eV.", "The remaining notes are on the crystal's structure and ground state.", "In its magnetic order, a distortion strains the crystal by up to 0.3% and shifts atoms by up to 0.02 Å, which is averaged out in the structure that is given."]}, "run_times": {"this_property": ["Our DFT code, r²SCAN single point with density of states (26 atoms, 176 k-points, 931-point k-mesh for the density of states, spin-polarised): 4.6 min on 16 vCPUs (AMD EPYC)."]}}